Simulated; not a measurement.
{"formula": "RhSF", "space_group": "P3m1", "property": "orbital make-up of the electronic states", "method": {"name": "r²SCAN+rVV10, with Löwdin's projections of the states", "program": "our DFT code", "known_error": "In our tests on 61 crystals, our DFT code and VASP agreed within 0.05 eV on a centre and 1 point on a share nine times in ten, but another choice of orbitals often changes a share by 10 to 60% of itself, and typically moves a centre by 0.1 eV, or by 0.3 for an early metal's d and 0.7 for a metal's p."}, "notes": ["Our DFT code projects the states on free atoms' orbitals, made orthogonal by Löwdin's method, and our own script averages over energy, so counts and shares are approximate.", "A shell's centre is the mean energy of the middle 80% of its filled states, over all its element's atoms, and its marks are the means around their 10% and 90% points. Its count includes its share of the bonds, so a formally empty shell has one too.", "What a shell has below the lowest energy that is counted, as in the 2s bands of N, O and F, is left out, so its count can be short.", "Energies are from the valence-band top, and states are counted down to −12 eV. A shell may have gaps between its marks, so its centre is a mean and needn't be a level. Weight in a distant band can pull a mark far out, and the centre too.", "The shares of the highest filled and the lowest empty state are means over any states that are degenerate with them. Those within 0.3 eV can differ, since a flatter band nearby can outweigh that state.", "The rest of the states lies in shells that aren't named, such as most elements' outer s, or in no orbital, as between the atoms. Most metals' empty p shells aren't projected on, so their neighbours' counts and shares take in part of that weight.", "The remaining notes are on the crystal's structure and ground state.", "In our tests on compounds of Rh, Ir, Pd, Pt or Au with oxygen or a halogen, the gap in r²SCAN+rVV10 was typically 30 to 50% narrower than HSE06's, which may itself be too wide."], "values": {"filled_shells": {"Rh 4d": {"electrons_per_atom": 7.7, "centre_eV": -2.6, "lower_mark_eV": -6.0, "upper_mark_eV": -0.9}, "S 3p": {"electrons_per_atom": 4.0, "centre_eV": -4.17, "lower_mark_eV": -6.4, "upper_mark_eV": -1.1}, "F 2p": {"electrons_per_atom": 5.6, "centre_eV": -5.05, "lower_mark_eV": -6.3, "upper_mark_eV": -2.5}}, "shares_within_0.3_eV_of_the_valence_band_top_percent": {"Rh 4d": 51, "S 3p": 42, "F 2p": 2, "the rest": 5}, "shares_within_0.3_eV_of_the_conduction_band_bottom_percent": {"Rh 4d": 55, "S 3p": 35, "F 2p": 4, "the rest": 7}, "shares_of_the_highest_filled_state_percent": {"Rh 4d": 49, "S 3p": 47, "the rest": 4}, "shares_of_the_lowest_empty_state_percent": {"Rh 4d": 58, "S 3p": 36, "F 2p": 1, "the rest": 4}}, "structure": {"cell": {"a": 3.276, "c": 4.817}, "sites": [["Rh", "1a", 0, 0, 0], ["S", "1b", "1/3", "2/3", 0.2467], ["F", "1c", "2/3", "1/3", 0.7524]], "relaxed_in": "r²SCAN+rVV10", "starting_structure": "a guess, made by putting other elements into another crystal's structure, and relaxing or resizing it with learned potentials"}, "ground_state": {"method": "r²SCAN+rVV10", "program": "our DFT code", "energy_above_hull_meV_per_atom": 0, "magnetic_order": "none"}, "run_times": {"this_property": ["Our DFT code, r²SCAN+rVV10 single point with density of states (3 atoms, 405 k-points, 4,800-point k-mesh for the density of states): 13 s on 4 vCPUs (AMD EPYC)."]}}